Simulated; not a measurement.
{"series": "Thermal ALD from Co(tmeda)Cl2 and SiHCl3 and then H2", "what_changes": "the film or its face", "about": "These values are gathered from the members' own records, and the series may have further members that aren't given here. A pair of members is compared in the methods that have both. The methods disagree on it if two put it in opposite orders, each by more than any stated margin, and it's otherwise too close to tell if one is within that margin. Signs are counted likewise. A percentage is null where the mean size is within the margin. Agreement between methods doesn't show that they're right.", "quantities": [{"quantity": "the lowest temperature at which the precursor by itself goes on depositing its metal, or a carbide, nitride, oxide or phosphide of it, in K", "methods_and_checks": ["Our own mean-field simulations of thermal ALD on one face of the film, every 25 °C from 50 to 650 °C, with rate constants from plane-wave DFT: rev-vdW-DF2's structures and vibrations, and each functional's single points. Doses are 10 Pa of the precursor for 2 s and 100 Pa of each co-reactant for 10 s. optB88-vdW is close kin to rev-vdW-DF2, and RPBE has no dispersion, which can give a molecule a false barrier to landing. The model has only the film's own surface and buries free carbon only where a quantity says so, so it can miss the decomposition that ends a real window. It assumes that by-products never return, so that an uphill cycle can run, that a dose of Si or B limits itself, and that just one layer of a compound film can react in a cycle, and mixes freely. It also assumes that H and a co-reactant's own species don't crowd the precursor's, though in DFT's layers they do. Many windows rest on that, so a note gives rev-vdW-DF2's value with shared crowding where it differs. Each cycle has its own list of steps, whose choice can change a carbon-bearing precursor's growth hundreds of times, and decide whether there is any. A full layer can jam, since a step's products need their whole size in it, which can give a false lack of growth. Growth can be very sensitive to those sizes: making one residue 7% smaller cut one cycle's a hundredfold, and giving fragments that differ only in H their own sizes, in place of one, moved some onsets by over 200 K, in several functionals alike. Growth counts as the film's where it's near its composition, the precursor doesn't go on depositing with its residues, and no one foreign solid stays favoured, with over one atom a nm² of its foreign elements on the face, through all the doses (in unlimited growth, the precursor's) of the last cycle, or of most of the last ones where they swing. One usually is after some dose, so a real film may be impure. Growth doesn't count as self-limited where a longer dose of the precursor, or of a co-reactant with Al or Zn, was found to raise the deposit steeply, to several layers. All four functionals put every checked deposition from a halide, a carbonyl or RuO4 too far uphill, by about half of its enthalpy's mean size, so a lack of growth, or etching, may be false even where they agree. This model missed our pass mark against published processes (70% of each outcome right, and temperatures within 50 K, better than guessing their median and 75% in order). So did an earlier version, whose cases guided its changes. It ran at its own doses, on flat faces, and is fitted to no case, but wasn't built blind to any. Growth counted, self-limited or not, at any temperature that the paper tried, unless one foreign solid stayed favoured. The figures are rev-vdW-DF2's. Its new cases are too few for a pass. Of 6 processes that grew the metal, it grew it in 3, but all of those are just old cases with one more dose. In 6 that grew an oxide or a nitride, it grew no metal, but nothing else either. For 7 precursors, its temperatures of decomposition were a mean 219 K from the published ones (42% of the absolute temperature; +162 K with its sign), or 120 K (23%; +40 K) if their carbon can become graphite, against 85 K for guessing their median. Many of the published ones are only upper bounds, and one is disputed. On the old cases, which are no test of the changes, it grew the metal in 19 of the 24 that did (RPBE in 4, and rev-vdW-DF2 in 2 if every adsorbate crowds every other), and wrongly in 3 of the 11 that didn't. It was off by 78 K (16%; +58 K) in 18 lowest reported temperatures of growth, against 47 K for guessing, and by 267 K (50%; +255 K) in 8 of decomposition, or 126 K (24%; +37 K) with graphite, against 86 K. Temperatures outside 50 to 650 °C count as those ends, and without graphite 9 of the 15 precursors didn't decompose below 650 °C. Most of the processes that grew the metal burn the ligands of Ru, Rh or Ir, and none confirms the model's growth from a chloride, or of a silicide or an aluminide. The model also missed our pass mark on published processes for Co, Cu, Ni, Pt, W and four nitrides, with no silicide or aluminide among them. They were listed beforehand, but the model was then changed after runs on closely related cycles, and a few weren't calculated. In rev-vdW-DF2 it grew the metal in 13 of 15 that did (7 if every adsorbate crowds every other, and 4 in RPBE), though two of those were only a Cu precursor's own decomposition. The count stayed at 13 until more of nitrogen's steps were added, which made it 14, but that came after these results had been seen, so the gain is no test. It grew the metal in just 2 of 12 more that had been set aside as poorer tests. It grew a conducting nitride in 2 of 10 that did, and only from 450 °C. Of 28 that gave an oxide, another nitride or nothing, it wrongly grew the conductor in 11 (4 with that crowding), and nothing in 14. With O₂ or O₃ as the only co-reactant, all 12 processes of Co, Cu, Ni and W really gave oxides, but it gave the metal in 7. It was off by a mean 122 K (23% of the absolute temperature; +89 K with its sign) in 11 lowest reported temperatures of growth, most of all on the nitrides, against 79 K for guessing their median. In 11 temperatures of decomposition, many only bounds and none on Cu or Ni, it was off by 264 K (51%; +264 K), or 135 K (26%; +84 K) with graphite, against 66 K. Those figures count as 650 °C the 2 that didn't grow below that, and the 7 that didn't decompose (1 with graphite)."], "members": [{"member": "CoSi(100)", "note": "No temperature can be given in r²SCAN+rVV10 and RPBE. Any metal from the precursor by itself grows at this compound face's rates, though it would soon cover the face, so such growth may be false. As the precursor lands, a ligand already lets go of much of its hold on the metal, so its binding includes that, and its first barriers aren't those of the whole molecule. Whether a search finds such a form is partly chance, and can make similar precursors' binding differ by over 2 eV. The precursor's carbon has no sink in the model's main runs, so any that stays shuts the face, and limits the growth by assumption. A lack of deposition by the precursor alone, or a window's upper end, is therefore no sign that it's stable. In the other limit, if its carbon can also become graphite with no barrier, which may be too easy, the precursor alone first goes on depositing at 525 °C in rev-vdW-DF2. Only bare C atoms and chains become graphite, so any other fragments can jam the face, and delay that by over 100 K.", "optB88-vdW": 823.0}, {"member": "CoSi₂(110)", "note": "No temperature can be given in r²SCAN+rVV10 and RPBE. Any metal from the precursor by itself grows at this compound face's rates, though it would soon cover the face, so such growth may be false. The precursor's carbon has no sink in the model's main runs, so any that stays shuts the face, and limits the growth by assumption. A lack of deposition by the precursor alone, or a window's upper end, is therefore no sign that it's stable. In the other limit, if its carbon can also become graphite with no barrier, which may be too easy, the precursor alone first goes on depositing at 400 °C in rev-vdW-DF2. Only bare C atoms and chains become graphite, so any other fragments can jam the face, and delay that by over 100 K.", "rev-vdW-DF2": 673.0}, {"member": "CoSi₂(111)", "note": "No temperature can be given in rev-vdW-DF2, optB88-vdW and RPBE. With shared crowding, 773 K. Any metal from the precursor by itself grows at this compound face's rates, though it would soon cover the face, so such growth may be false. As the precursor lands, a ligand already lets go of much of its hold on the metal, so its binding includes that, and its first barriers aren't those of the whole molecule. Whether a search finds such a form is partly chance, and can make similar precursors' binding differ by over 2 eV. The precursor's carbon has no sink in the model's main runs, so any that stays shuts the face, and limits the growth by assumption. A lack of deposition by the precursor alone, or a window's upper end, is therefore no sign that it's stable. In the other limit, if its carbon can also become graphite with no barrier, which may be too easy, the precursor alone first goes on depositing at 450 °C in rev-vdW-DF2. Only bare C atoms and chains become graphite, so any other fragments can jam the face, and delay that by over 100 K. Near or below the simulated amounts of Cl*, DFT's layers rebuild the face or react, so their saturation is unsure, and a real face may go on reacting.", "r²SCAN+rVV10": 748.0}]}, {"quantity": "the lowest temperature at which one dose of the precursor by itself leaves a C atom a nm² in broken ligands, in K", "methods_and_checks": ["Our own mean-field simulations of thermal ALD on one face of the film, every 25 °C from 50 to 650 °C, with rate constants from plane-wave DFT: rev-vdW-DF2's structures and vibrations, and each functional's single points. Doses are 10 Pa of the precursor for 2 s and 100 Pa of each co-reactant for 10 s. optB88-vdW is close kin to rev-vdW-DF2, and RPBE has no dispersion, which can give a molecule a false barrier to landing. The model has only the film's own surface and buries free carbon only where a quantity says so, so it can miss the decomposition that ends a real window. It assumes that by-products never return, so that an uphill cycle can run, that a dose of Si or B limits itself, and that just one layer of a compound film can react in a cycle, and mixes freely. It also assumes that H and a co-reactant's own species don't crowd the precursor's, though in DFT's layers they do. Many windows rest on that, so a note gives rev-vdW-DF2's value with shared crowding where it differs. Each cycle has its own list of steps, whose choice can change a carbon-bearing precursor's growth hundreds of times, and decide whether there is any. A full layer can jam, since a step's products need their whole size in it, which can give a false lack of growth. Growth can be very sensitive to those sizes: making one residue 7% smaller cut one cycle's a hundredfold, and giving fragments that differ only in H their own sizes, in place of one, moved some onsets by over 200 K, in several functionals alike. Growth counts as the film's where it's near its composition, the precursor doesn't go on depositing with its residues, and no one foreign solid stays favoured, with over one atom a nm² of its foreign elements on the face, through all the doses (in unlimited growth, the precursor's) of the last cycle, or of most of the last ones where they swing. One usually is after some dose, so a real film may be impure. Growth doesn't count as self-limited where a longer dose of the precursor, or of a co-reactant with Al or Zn, was found to raise the deposit steeply, to several layers. All four functionals put every checked deposition from a halide, a carbonyl or RuO4 too far uphill, by about half of its enthalpy's mean size, so a lack of growth, or etching, may be false even where they agree. This model missed our pass mark against published processes (70% of each outcome right, and temperatures within 50 K, better than guessing their median and 75% in order). So did an earlier version, whose cases guided its changes. It ran at its own doses, on flat faces, and is fitted to no case, but wasn't built blind to any. Growth counted, self-limited or not, at any temperature that the paper tried, unless one foreign solid stayed favoured. The figures are rev-vdW-DF2's. Its new cases are too few for a pass. Of 6 processes that grew the metal, it grew it in 3, but all of those are just old cases with one more dose. In 6 that grew an oxide or a nitride, it grew no metal, but nothing else either. For 7 precursors, its temperatures of decomposition were a mean 219 K from the published ones (42% of the absolute temperature; +162 K with its sign), or 120 K (23%; +40 K) if their carbon can become graphite, against 85 K for guessing their median. Many of the published ones are only upper bounds, and one is disputed. On the old cases, which are no test of the changes, it grew the metal in 19 of the 24 that did (RPBE in 4, and rev-vdW-DF2 in 2 if every adsorbate crowds every other), and wrongly in 3 of the 11 that didn't. It was off by 78 K (16%; +58 K) in 18 lowest reported temperatures of growth, against 47 K for guessing, and by 267 K (50%; +255 K) in 8 of decomposition, or 126 K (24%; +37 K) with graphite, against 86 K. Temperatures outside 50 to 650 °C count as those ends, and without graphite 9 of the 15 precursors didn't decompose below 650 °C. Most of the processes that grew the metal burn the ligands of Ru, Rh or Ir, and none confirms the model's growth from a chloride, or of a silicide or an aluminide. The model also missed our pass mark on published processes for Co, Cu, Ni, Pt, W and four nitrides, with no silicide or aluminide among them. They were listed beforehand, but the model was then changed after runs on closely related cycles, and a few weren't calculated. In rev-vdW-DF2 it grew the metal in 13 of 15 that did (7 if every adsorbate crowds every other, and 4 in RPBE), though two of those were only a Cu precursor's own decomposition. The count stayed at 13 until more of nitrogen's steps were added, which made it 14, but that came after these results had been seen, so the gain is no test. It grew the metal in just 2 of 12 more that had been set aside as poorer tests. It grew a conducting nitride in 2 of 10 that did, and only from 450 °C. Of 28 that gave an oxide, another nitride or nothing, it wrongly grew the conductor in 11 (4 with that crowding), and nothing in 14. With O₂ or O₃ as the only co-reactant, all 12 processes of Co, Cu, Ni and W really gave oxides, but it gave the metal in 7. It was off by a mean 122 K (23% of the absolute temperature; +89 K with its sign) in 11 lowest reported temperatures of growth, most of all on the nitrides, against 79 K for guessing their median. In 11 temperatures of decomposition, many only bounds and none on Cu or Ni, it was off by 264 K (51%; +264 K), or 135 K (26%; +84 K) with graphite, against 66 K. Those figures count as 650 °C the 2 that didn't grow below that, and the 7 that didn't decompose (1 with graphite)."], "members": [{"member": "CoSi(100)", "note": "None up to 923 K in RPBE. Any metal from the precursor by itself grows at this compound face's rates, though it would soon cover the face, so such growth may be false. As the precursor lands, a ligand already lets go of much of its hold on the metal, so its binding includes that, and its first barriers aren't those of the whole molecule. Whether a search finds such a form is partly chance, and can make similar precursors' binding differ by over 2 eV. The precursor's carbon has no sink in the model's main runs, so any that stays shuts the face, and limits the growth by assumption. A lack of deposition by the precursor alone, or a window's upper end, is therefore no sign that it's stable. In the other limit, if its carbon can also become graphite with no barrier, which may be too easy, the precursor alone first goes on depositing at 525 °C in rev-vdW-DF2. Only bare C atoms and chains become graphite, so any other fragments can jam the face, and delay that by over 100 K.", "rev-vdW-DF2": 423.0, "optB88-vdW": 473.0}, {"member": "CoSi₂(110)", "note": "None up to 923 K in RPBE. Perhaps lower in rev-vdW-DF2 and r²SCAN+rVV10. Any metal from the precursor by itself grows at this compound face's rates, though it would soon cover the face, so such growth may be false. The precursor's carbon has no sink in the model's main runs, so any that stays shuts the face, and limits the growth by assumption. A lack of deposition by the precursor alone, or a window's upper end, is therefore no sign that it's stable. In the other limit, if its carbon can also become graphite with no barrier, which may be too easy, the precursor alone first goes on depositing at 400 °C in rev-vdW-DF2. Only bare C atoms and chains become graphite, so any other fragments can jam the face, and delay that by over 100 K."}, {"member": "CoSi₂(111)", "note": "None up to 923 K in r²SCAN+rVV10 and RPBE. With shared crowding, 773 K. Any metal from the precursor by itself grows at this compound face's rates, though it would soon cover the face, so such growth may be false. As the precursor lands, a ligand already lets go of much of its hold on the metal, so its binding includes that, and its first barriers aren't those of the whole molecule. Whether a search finds such a form is partly chance, and can make similar precursors' binding differ by over 2 eV. The precursor's carbon has no sink in the model's main runs, so any that stays shuts the face, and limits the growth by assumption. A lack of deposition by the precursor alone, or a window's upper end, is therefore no sign that it's stable. In the other limit, if its carbon can also become graphite with no barrier, which may be too easy, the precursor alone first goes on depositing at 450 °C in rev-vdW-DF2. Only bare C atoms and chains become graphite, so any other fragments can jam the face, and delay that by over 100 K. Near or below the simulated amounts of Cl*, DFT's layers rebuild the face or react, so their saturation is unsure, and a real face may go on reacting.", "rev-vdW-DF2": 748.0, "optB88-vdW": 823.0}]}, {"quantity": "the lowest temperature at which the precursor by itself goes on depositing if its carbon can also become graphite with no barrier, in K", "methods_and_checks": ["Our own mean-field simulations of thermal ALD on one face of the film, every 25 °C from 50 to 650 °C, with rate constants from plane-wave DFT: rev-vdW-DF2's structures and vibrations, and each functional's single points. Doses are 10 Pa of the precursor for 2 s and 100 Pa of each co-reactant for 10 s. optB88-vdW is close kin to rev-vdW-DF2, and RPBE has no dispersion, which can give a molecule a false barrier to landing. The model has only the film's own surface and buries free carbon only where a quantity says so, so it can miss the decomposition that ends a real window. It assumes that by-products never return, so that an uphill cycle can run, that a dose of Si or B limits itself, and that just one layer of a compound film can react in a cycle, and mixes freely. It also assumes that H and a co-reactant's own species don't crowd the precursor's, though in DFT's layers they do. Many windows rest on that, so a note gives rev-vdW-DF2's value with shared crowding where it differs. Each cycle has its own list of steps, whose choice can change a carbon-bearing precursor's growth hundreds of times, and decide whether there is any. A full layer can jam, since a step's products need their whole size in it, which can give a false lack of growth. Growth can be very sensitive to those sizes: making one residue 7% smaller cut one cycle's a hundredfold, and giving fragments that differ only in H their own sizes, in place of one, moved some onsets by over 200 K, in several functionals alike. Growth counts as the film's where it's near its composition, the precursor doesn't go on depositing with its residues, and no one foreign solid stays favoured, with over one atom a nm² of its foreign elements on the face, through all the doses (in unlimited growth, the precursor's) of the last cycle, or of most of the last ones where they swing. One usually is after some dose, so a real film may be impure. Growth doesn't count as self-limited where a longer dose of the precursor, or of a co-reactant with Al or Zn, was found to raise the deposit steeply, to several layers. All four functionals put every checked deposition from a halide, a carbonyl or RuO4 too far uphill, by about half of its enthalpy's mean size, so a lack of growth, or etching, may be false even where they agree. This model missed our pass mark against published processes (70% of each outcome right, and temperatures within 50 K, better than guessing their median and 75% in order). So did an earlier version, whose cases guided its changes. It ran at its own doses, on flat faces, and is fitted to no case, but wasn't built blind to any. Growth counted, self-limited or not, at any temperature that the paper tried, unless one foreign solid stayed favoured. The figures are rev-vdW-DF2's. Its new cases are too few for a pass. Of 6 processes that grew the metal, it grew it in 3, but all of those are just old cases with one more dose. In 6 that grew an oxide or a nitride, it grew no metal, but nothing else either. For 7 precursors, its temperatures of decomposition were a mean 219 K from the published ones (42% of the absolute temperature; +162 K with its sign), or 120 K (23%; +40 K) if their carbon can become graphite, against 85 K for guessing their median. Many of the published ones are only upper bounds, and one is disputed. On the old cases, which are no test of the changes, it grew the metal in 19 of the 24 that did (RPBE in 4, and rev-vdW-DF2 in 2 if every adsorbate crowds every other), and wrongly in 3 of the 11 that didn't. It was off by 78 K (16%; +58 K) in 18 lowest reported temperatures of growth, against 47 K for guessing, and by 267 K (50%; +255 K) in 8 of decomposition, or 126 K (24%; +37 K) with graphite, against 86 K. Temperatures outside 50 to 650 °C count as those ends, and without graphite 9 of the 15 precursors didn't decompose below 650 °C. Most of the processes that grew the metal burn the ligands of Ru, Rh or Ir, and none confirms the model's growth from a chloride, or of a silicide or an aluminide. The model also missed our pass mark on published processes for Co, Cu, Ni, Pt, W and four nitrides, with no silicide or aluminide among them. They were listed beforehand, but the model was then changed after runs on closely related cycles, and a few weren't calculated. In rev-vdW-DF2 it grew the metal in 13 of 15 that did (7 if every adsorbate crowds every other, and 4 in RPBE), though two of those were only a Cu precursor's own decomposition. The count stayed at 13 until more of nitrogen's steps were added, which made it 14, but that came after these results had been seen, so the gain is no test. It grew the metal in just 2 of 12 more that had been set aside as poorer tests. It grew a conducting nitride in 2 of 10 that did, and only from 450 °C. Of 28 that gave an oxide, another nitride or nothing, it wrongly grew the conductor in 11 (4 with that crowding), and nothing in 14. With O₂ or O₃ as the only co-reactant, all 12 processes of Co, Cu, Ni and W really gave oxides, but it gave the metal in 7. It was off by a mean 122 K (23% of the absolute temperature; +89 K with its sign) in 11 lowest reported temperatures of growth, most of all on the nitrides, against 79 K for guessing their median. In 11 temperatures of decomposition, many only bounds and none on Cu or Ni, it was off by 264 K (51%; +264 K), or 135 K (26%; +84 K) with graphite, against 66 K. Those figures count as 650 °C the 2 that didn't grow below that, and the 7 that didn't decompose (1 with graphite)."], "members": [{"member": "CoSi(100)", "note": "Any metal from the precursor by itself grows at this compound face's rates, though it would soon cover the face, so such growth may be false. As the precursor lands, a ligand already lets go of much of its hold on the metal, so its binding includes that, and its first barriers aren't those of the whole molecule. Whether a search finds such a form is partly chance, and can make similar precursors' binding differ by over 2 eV. The precursor's carbon has no sink in the model's main runs, so any that stays shuts the face, and limits the growth by assumption. A lack of deposition by the precursor alone, or a window's upper end, is therefore no sign that it's stable. In the other limit, if its carbon can also become graphite with no barrier, which may be too easy, the precursor alone first goes on depositing at 525 °C in rev-vdW-DF2. Only bare C atoms and chains become graphite, so any other fragments can jam the face, and delay that by over 100 K.", "r²SCAN+rVV10": 773.0, "optB88-vdW": 823.0, "RPBE": 873.0}, {"member": "CoSi₂(110)", "note": "No temperature can be given in RPBE. With shared crowding, none. Any metal from the precursor by itself grows at this compound face's rates, though it would soon cover the face, so such growth may be false. The precursor's carbon has no sink in the model's main runs, so any that stays shuts the face, and limits the growth by assumption. A lack of deposition by the precursor alone, or a window's upper end, is therefore no sign that it's stable. In the other limit, if its carbon can also become graphite with no barrier, which may be too easy, the precursor alone first goes on depositing at 400 °C in rev-vdW-DF2. Only bare C atoms and chains become graphite, so any other fragments can jam the face, and delay that by over 100 K.", "rev-vdW-DF2": 673.0, "r²SCAN+rVV10": 773.0}, {"member": "CoSi₂(111)", "note": "Any metal from the precursor by itself grows at this compound face's rates, though it would soon cover the face, so such growth may be false. As the precursor lands, a ligand already lets go of much of its hold on the metal, so its binding includes that, and its first barriers aren't those of the whole molecule. Whether a search finds such a form is partly chance, and can make similar precursors' binding differ by over 2 eV. The precursor's carbon has no sink in the model's main runs, so any that stays shuts the face, and limits the growth by assumption. A lack of deposition by the precursor alone, or a window's upper end, is therefore no sign that it's stable. In the other limit, if its carbon can also become graphite with no barrier, which may be too easy, the precursor alone first goes on depositing at 450 °C in rev-vdW-DF2. Only bare C atoms and chains become graphite, so any other fragments can jam the face, and delay that by over 100 K. Near or below the simulated amounts of Cl*, DFT's layers rebuild the face or react, so their saturation is unsure, and a real face may go on reacting.", "rev-vdW-DF2": 723.0, "r²SCAN+rVV10": 748.0, "optB88-vdW": 773.0}]}, {"quantity": "the width of the film's window of self-limited growth up to 400 °C, in K (25 for each temperature in it)", "methods_and_checks": ["Our own mean-field simulations of thermal ALD on one face of the film, every 25 °C from 50 to 650 °C, with rate constants from plane-wave DFT: rev-vdW-DF2's structures and vibrations, and each functional's single points. Doses are 10 Pa of the precursor for 2 s and 100 Pa of each co-reactant for 10 s. optB88-vdW is close kin to rev-vdW-DF2, and RPBE has no dispersion, which can give a molecule a false barrier to landing. The model has only the film's own surface and buries free carbon only where a quantity says so, so it can miss the decomposition that ends a real window. It assumes that by-products never return, so that an uphill cycle can run, that a dose of Si or B limits itself, and that just one layer of a compound film can react in a cycle, and mixes freely. It also assumes that H and a co-reactant's own species don't crowd the precursor's, though in DFT's layers they do. Many windows rest on that, so a note gives rev-vdW-DF2's value with shared crowding where it differs. Each cycle has its own list of steps, whose choice can change a carbon-bearing precursor's growth hundreds of times, and decide whether there is any. A full layer can jam, since a step's products need their whole size in it, which can give a false lack of growth. Growth can be very sensitive to those sizes: making one residue 7% smaller cut one cycle's a hundredfold, and giving fragments that differ only in H their own sizes, in place of one, moved some onsets by over 200 K, in several functionals alike. Growth counts as the film's where it's near its composition, the precursor doesn't go on depositing with its residues, and no one foreign solid stays favoured, with over one atom a nm² of its foreign elements on the face, through all the doses (in unlimited growth, the precursor's) of the last cycle, or of most of the last ones where they swing. One usually is after some dose, so a real film may be impure. Growth doesn't count as self-limited where a longer dose of the precursor, or of a co-reactant with Al or Zn, was found to raise the deposit steeply, to several layers. All four functionals put every checked deposition from a halide, a carbonyl or RuO4 too far uphill, by about half of its enthalpy's mean size, so a lack of growth, or etching, may be false even where they agree. This model missed our pass mark against published processes (70% of each outcome right, and temperatures within 50 K, better than guessing their median and 75% in order). So did an earlier version, whose cases guided its changes. It ran at its own doses, on flat faces, and is fitted to no case, but wasn't built blind to any. Growth counted, self-limited or not, at any temperature that the paper tried, unless one foreign solid stayed favoured. The figures are rev-vdW-DF2's. Its new cases are too few for a pass. Of 6 processes that grew the metal, it grew it in 3, but all of those are just old cases with one more dose. In 6 that grew an oxide or a nitride, it grew no metal, but nothing else either. For 7 precursors, its temperatures of decomposition were a mean 219 K from the published ones (42% of the absolute temperature; +162 K with its sign), or 120 K (23%; +40 K) if their carbon can become graphite, against 85 K for guessing their median. Many of the published ones are only upper bounds, and one is disputed. On the old cases, which are no test of the changes, it grew the metal in 19 of the 24 that did (RPBE in 4, and rev-vdW-DF2 in 2 if every adsorbate crowds every other), and wrongly in 3 of the 11 that didn't. It was off by 78 K (16%; +58 K) in 18 lowest reported temperatures of growth, against 47 K for guessing, and by 267 K (50%; +255 K) in 8 of decomposition, or 126 K (24%; +37 K) with graphite, against 86 K. Temperatures outside 50 to 650 °C count as those ends, and without graphite 9 of the 15 precursors didn't decompose below 650 °C. Most of the processes that grew the metal burn the ligands of Ru, Rh or Ir, and none confirms the model's growth from a chloride, or of a silicide or an aluminide. The model also missed our pass mark on published processes for Co, Cu, Ni, Pt, W and four nitrides, with no silicide or aluminide among them. They were listed beforehand, but the model was then changed after runs on closely related cycles, and a few weren't calculated. In rev-vdW-DF2 it grew the metal in 13 of 15 that did (7 if every adsorbate crowds every other, and 4 in RPBE), though two of those were only a Cu precursor's own decomposition. The count stayed at 13 until more of nitrogen's steps were added, which made it 14, but that came after these results had been seen, so the gain is no test. It grew the metal in just 2 of 12 more that had been set aside as poorer tests. It grew a conducting nitride in 2 of 10 that did, and only from 450 °C. Of 28 that gave an oxide, another nitride or nothing, it wrongly grew the conductor in 11 (4 with that crowding), and nothing in 14. With O₂ or O₃ as the only co-reactant, all 12 processes of Co, Cu, Ni and W really gave oxides, but it gave the metal in 7. It was off by a mean 122 K (23% of the absolute temperature; +89 K with its sign) in 11 lowest reported temperatures of growth, most of all on the nitrides, against 79 K for guessing their median. In 11 temperatures of decomposition, many only bounds and none on Cu or Ni, it was off by 264 K (51%; +264 K), or 135 K (26%; +84 K) with graphite, against 66 K. Those figures count as 650 °C the 2 that didn't grow below that, and the 7 that didn't decompose (1 with graphite)."], "members": [{"member": "CoSi(100)", "note": "With shared crowding, 25 K. At 275 °C rev-vdW-DF2 favours solid C after Co(tmeda)Cl2, by 1.08 eV an atom. The model keeps such atoms on top, for another dose to remove, so a real film may be less pure, or that solid. At 225 °C in optB88-vdW the deposit's ratio of Si to Co is over an eighth off 1, so some or all of it is another silicide or the metal, though it counts as CoSi. Any metal from the precursor by itself grows at this compound face's rates, though it would soon cover the face, so such growth may be false. As the precursor lands, a ligand already lets go of much of its hold on the metal, so its binding includes that, and its first barriers aren't those of the whole molecule. Whether a search finds such a form is partly chance, and can make similar precursors' binding differ by over 2 eV. The precursor's carbon has no sink in the model's main runs, so any that stays shuts the face, and limits the growth by assumption. A lack of deposition by the precursor alone, or a window's upper end, is therefore no sign that it's stable. In the other limit, if its carbon can also become graphite with no barrier, which may be too easy, the precursor alone first goes on depositing at 525 °C in rev-vdW-DF2. Only bare C atoms and chains become graphite, so any other fragments can jam the face, and delay that by over 100 K. Growth counts as self-limited at 475 to 650 °C in r²SCAN+rVV10, though it's unlimited at a lower temperature. Only thresholds tell the two apart, so it may still rise in step with the dose. Up to 400 °C the film is etched as CoCl2 in only some functionals (275 to 400 °C in RPBE), so that may be their error. At 275 °C that gas's vapour pressure is about 1e-2 Pa in rev-vdW-DF2, 1e-6 Pa in r²SCAN+rVV10, 1e-3 Pa in optB88-vdW and 1e8 Pa in RPBE. In rev-vdW-DF2 at 250 to 400 °C a dose converts or removes nearly all of the main solid in the one layer within reach, so with a deeper reach it might go on.", "rev-vdW-DF2": 275.0}, {"member": "CoSi₂(110)", "note": "Any metal from the precursor by itself grows at this compound face's rates, though it would soon cover the face, so such growth may be false. The precursor's carbon has no sink in the model's main runs, so any that stays shuts the face, and limits the growth by assumption. A lack of deposition by the precursor alone, or a window's upper end, is therefore no sign that it's stable. In the other limit, if its carbon can also become graphite with no barrier, which may be too easy, the precursor alone first goes on depositing at 400 °C in rev-vdW-DF2. Only bare C atoms and chains become graphite, so any other fragments can jam the face, and delay that by over 100 K. Up to 400 °C the film is etched as CoCl2 in only some functionals (275 to 400 °C in RPBE), so that may be their error. At 275 °C that gas's vapour pressure is about 1e-2 Pa in rev-vdW-DF2, 1e-6 Pa in r²SCAN+rVV10, 1e-3 Pa in optB88-vdW and 1e8 Pa in RPBE.", "rev-vdW-DF2": 0.0, "r²SCAN+rVV10": 0.0, "optB88-vdW": 0.0, "RPBE": 0.0}, {"member": "CoSi₂(111)", "note": "Any metal from the precursor by itself grows at this compound face's rates, though it would soon cover the face, so such growth may be false. As the precursor lands, a ligand already lets go of much of its hold on the metal, so its binding includes that, and its first barriers aren't those of the whole molecule. Whether a search finds such a form is partly chance, and can make similar precursors' binding differ by over 2 eV. The precursor's carbon has no sink in the model's main runs, so any that stays shuts the face, and limits the growth by assumption. A lack of deposition by the precursor alone, or a window's upper end, is therefore no sign that it's stable. In the other limit, if its carbon can also become graphite with no barrier, which may be too easy, the precursor alone first goes on depositing at 450 °C in rev-vdW-DF2. Only bare C atoms and chains become graphite, so any other fragments can jam the face, and delay that by over 100 K. Near or below the simulated amounts of Cl*, DFT's layers rebuild the face or react, so their saturation is unsure, and a real face may go on reacting.", "rev-vdW-DF2": 0.0, "r²SCAN+rVV10": 0.0, "optB88-vdW": 0.0, "RPBE": 0.0}]}]}